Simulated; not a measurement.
{"material": "P6₃/mcm Y₅Ge₃(0001) on P6₃/mmc WSe₂(0001)", "family": "metals on semiconductors and insulators", "design": {"substrate": "WSe2", "film": "Y5Ge3", "fit": 1}, "method": "One abrupt interface between two stoichiometric slabs in vacuum, at 0 K, with the film strained to the substrate. Indices are on the axes of each space group's standard setting. Each crystal was relaxed beforehand in r²SCAN+rVV10 in VASP. The learned potential PET-MAD ranked its faces and endings, and with D3 chose the arrangement, and but for magnetic metals and some other magnets set the film's thinning and inner displacements and each slab's far face, which DFT holds as they are. r²SCAN+rVV10 in our DFT code (PAW, 480 eV, dipole correction) relaxed up to 6 Å on each side of the interface, and the same atoms of each slab alone, for up to three pairs of endings. The values are those of the pair with the highest work of separation less the cost of its two cuts, which is the potential's less what the bare slabs gain in DFT. Band edges are those of the unstrained bulk crystals in HSE06, plus any spin–orbit shift from r²SCAN in VASP, lined up by the atoms' potentials in each slab's middle, and followed to the interface along any field there.", "check_against_measurements": {"summary": "The barriers were compared with published measurements on 249 pairs, whatever face was measured and with a pair's two barriers related by its measured gap, and were 0.45 eV off for electrons and 0.53 for holes (root mean square), with the largest misses on wide gaps. Their differences between two substrates under one metal beat predicting none, though for electrons only narrowly without the gaps of over 5 eV, but those between two metals on one substrate didn't: they were 0.44 eV off against 0.38, though 70% of those measured at 0.2 eV or more had the right sign. The works were compared with those of 62 pairs, mostly from liquid drops on ceramics or glass and then raised by 28% (the median by which the solid metals' calculated surface energies exceed their liquids' measured surface tensions), and were 0.76 J/m² too high on average, most of all on nitrides, SiC and diamond, and their differences were worse than predicting none (1.04 against 0.54 J/m²). The dipole is unchecked. Where two metals' barriers were calculated to differ by 0.65 eV or more, the measured difference was typically a third of that, so a ranking of metals is the calculation's, and may not hold in real contacts. The 25 electron barriers that were calculated at 0.6 eV or less, with 1.5 eV or more for holes, were 0.5 eV too low on average. About a fifth of the library was added after this comparison: most of its magnets, ordered alloys and semimetals, every crystal of over 24 atoms, and those with Pr, Nd or a noble gas. Eleven electron barriers with those metals, seven of them Cr's, were then 0.77 eV off, or 0.43 without Cr on BN, which was 2.2 eV too low. Three more were stopped unfinished.", "properties": {"electron barrier": {"bar": "missed, with an error in a change of substrate of 0.63 eV, against a bar of 0.40 and 1.31 for predicting no change", "least_change_taken_as_resolved": "0.65 eV"}, "hole barrier": {"bar": "missed, with an error in a change of substrate of 0.80 eV, against a bar of 0.40 and 1.71 for predicting no change", "least_change_taken_as_resolved": "0.8 eV"}}, "failed": {"a barrier's change between two metals on one substrate": "an error of 0.44 eV, against a bar of 0.40 and 0.38 for predicting no change", "work of separation": "an error in a change of 1.04 J/m², against a bar of 0.45 and 0.54 for predicting no change"}}, "known_limit": "Against measurements of liquid metals on crystals with a gap, this method's works of separation did worse than predicting no change. They are those of ideal, clean faces, and can be many times the measured ones, above all on diamond, SiC and nitrides.", "warnings": ["Nothing tests how far the two crystals would react in time, or whether this interface could be grown. Other faces, endings or oxygen contents can give very different values."], "substrate": {"formula": "WSe2", "space_group": "P6_3/mmc", "lattice_lengths_A": [3.299, 3.299, 13.083], "face": "(0001)", "cells_in_the_ending": 1, "outer_planes_before_relaxing": "Se, W at 1.7 Å", "on_the_relaxed_bare_face": "each element's outermost atom lies at a depth of 0.0 Å for Se and 1.7 Å for W", "hse06_gap_eV": 1.42, "r2scan_rvv10_gap_without_spin_orbit_coupling_eV": 1.12, "spin_orbit_coupling_included": true, "bare_ionisation_energy_eV": 5.12, "bare_electron_affinity_eV": 3.7}, "film": {"formula": "Y5Ge3", "space_group": "P6_3/mcm", "lattice_lengths_A": [8.473, 8.473, 6.415], "face": "(0001)", "cells_in_the_ending": 1, "outer_planes_before_relaxing": "Y₂, Y₃Ge₃ at 1.6 Å", "on_the_relaxed_bare_face": "each element's outermost atom lies at a depth of 0.0 Å for Y and 1.4 Å for Ge", "note": "The lattice lengths are the unstrained crystal's, and the bare levels the strained film's.", "bare_work_function_eV": 2.37}, "fit": "1 cell of Y₅Ge₃(0001) on 7 of WSe₂(0001), with [11-20] along [5-4-10], in 66.0 Å² and 116 atoms; the film is strained by +3.0% and +3.0% in the plane and −2.0% along its normal", "values": {"electron_barrier_eV": 0.4, "hole_barrier_eV": 1.02, "work_of_separation_J_per_m2": 0.96, "shortest_distance_across_A": 2.91, "interface_dipole_eV": -1.73}, "standard_errors": {}, "definitions": {"electron_barrier_eV": "The substrate's conduction edge less the Fermi level.", "hole_barrier_eV": "The Fermi level less the substrate's valence edge.", "work_of_separation_J_per_m2": "The energy to part the interface into two relaxed slabs, with the film still strained.", "shortest_distance_across_A": "The shortest distance between an atom of the substrate and one of the film.", "interface_dipole_eV": "How far joining raises the film's levels against the substrate's, from where a common vacuum level puts them."}, "search": ["the learned potential PET-MAD, with D3's dispersion, relaxed 64 placings of 3 pairs of endings, and has a work of separation of 1.25 J/m² for this one", "WSe₂ ends, before relaxing and in one cell of its face, in Se, W at 1.7 Å", "Y₅Ge₃ ends, before relaxing and in one cell of its face, in Y₂, Y₃Ge₃ at 1.6 Å"], "other_endings": ["in the same DFT with Y₅Ge₃ ending in Y, Y₃Ge₃ at 1.6 Å (the cut goes through a plane of Y₂, and leaves it partly filled, with Y), which ranks 0.28 J/m² behind: electron barrier 0.36 eV, hole barrier 1.05 eV, dipole −1.55 eV and work of separation 0.72 J/m², with a bare work function of 2.52 eV for Y₅Ge₃ and Y–Se nearest across (its joined cell's furthest atom, of Y, moved 0.18 Å)", "in the same DFT with Y₅Ge₃ ending in Y₃Ge₃, Y₂ at 1.6 Å, which ranks 0.36 J/m² behind: electron barrier 0.31 eV, hole barrier 1.10 eV, dipole −0.20 eV and work of separation 0.61 J/m², with a bare work function of 3.82 eV for Y₅Ge₃ and Y–Se nearest across (its joined cell's furthest atom, of Ge, moved 0.34 Å)"], "bonding": "shortest distance across 2.91 Å (Y–Se, the film's atom first); contacts within 1.17 times their covalent radii and 0.7 Å of both atoms' shortest: Y–Se 9.1 per nm² at 2.91–2.96 Å", "structure": {"cell_A": [[-1.65, 8.572, 0.0], [-6.599, -5.715, 0.0], [0.0, 0.0, 50.4]], "symbols": "Se W Se Se W Se Se W Se Se W Se Se W Se Se W Se Se W Se Se W Se Se W Se Se W Se Se W Se Se W Se Se W Se Se W Se Se W Se Se W Se Se W Se Se W Se Se W Se Se W Se Se W Se Se W Se Se W Se Se W Se Se W Se Se W Se Se W Se Se W Se Y Y Y Ge Ge Ge Y Y Y Y Y Ge Ge Ge Y Y Y Y Y Ge Ge Ge Y Y Y Y Y Ge Ge Ge Y Y", "substrate_atoms": 84, "positions_from_the_learned_potential_A": [[-3.29, -1.91, 7.13], [-4.95, -0.96, 8.8], [-3.3, -1.91, 10.46], [-4.95, -0.95, 13.77], [-3.3, -1.9, 15.44], [-4.95, -0.95, 17.11], [-3.3, -1.9, 20.32], [-4.95, -0.95, 21.98], [-3.3, -1.9, 23.65], [-4.98, -0.94, 26.94], [-3.33, -1.89, 28.61], [-4.97, -0.93, 30.26], [-4.94, 0.95, 7.13], [-6.59, 1.9, 8.8], [-4.95, 0.95, 10.46], [-6.6, 1.9, 13.77], [-4.95, 0.95, 15.44], [-6.6, 1.9, 17.11], [-4.95, 0.95, 20.32], [-6.6, 1.9, 21.98], [-4.95, 0.95, 23.65], [-6.63, 1.94, 26.97], [-4.97, 0.97, 28.61], [-6.62, 1.86, 30.3], [-1.64, 0.95, 7.13], [-3.3, 1.9, 8.8], [-1.65, 0.95, 10.46], [-3.3, 1.9, 13.77], [-1.65, 0.95, 15.44], [-3.3, 1.9, 17.11], [-1.65, 0.95, 20.32], [-3.3, 1.9, 21.98], [-1.65, 0.95, 23.65], [-3.31, 1.93, 26.94], [-1.67, 0.96, 28.61], [-3.31, 1.92, 30.26], [-3.29, 3.8, 7.13], [-4.95, 4.76, 8.8], [-3.3, 3.8, 10.46], [-4.95, 4.76, 13.77], [-3.3, 3.81, 15.44], [-4.95, 4.76, 17.11], [-3.3, 3.81, 20.32], [-4.95, 4.76, 21.98], [-3.3, 3.81, 23.65], [-4.98, 4.76, 26.97], [-3.31, 3.83, 28.63], [-4.92, 4.81, 30.3], [-6.59, 3.8, 7.13], [-6.59, -3.82, 8.8], [-6.59, 3.8, 10.46], [-6.6, -3.81, 13.77], [-6.6, 3.81, 15.44], [-6.6, -3.81, 17.11], [-6.6, 3.81, 20.32], [-6.6, -3.81, 21.98], [-6.6, 3.81, 23.65], [-6.6, -3.79, 26.97], [-6.62, 3.83, 28.67], [-6.67, -3.77, 30.3], [-6.59, -1.91, 7.13], [-1.65, 4.76, 8.8], [-6.59, -1.91, 10.46], [-1.65, 4.76, 13.77], [-6.6, -1.9, 15.44], [-1.65, 4.76, 17.11], [-6.6, -1.9, 20.32], [-1.65, 4.76, 21.98], [-6.6, -1.9, 23.65], [-1.67, 4.78, 26.95], [-6.63, -1.88, 28.63], [-1.67, 4.78, 30.32], [-1.64, 6.66, 7.13], [-1.65, -0.96, 8.8], [-1.65, 6.66, 10.46], [-1.65, -0.95, 13.77], [-1.65, 6.67, 15.44], [-1.65, -0.95, 17.11], [-1.65, 6.67, 20.32], [-1.65, -0.95, 21.98], [-1.65, 6.67, 23.65], [-1.66, -0.95, 26.94], [-1.68, 6.67, 28.63], [-1.68, -0.94, 30.27], [-6.03, -1.69, 43.26], [-2.11, 7.12, 43.26], [-3.46, 3.24, 43.27], [-4.72, 5.85, 43.2], [-1.06, 1.62, 43.2], [-5.82, 1.2, 43.19], [-6.62, 3.85, 42.04], [-3.31, 0.03, 42.04], [-3.73, 5.5, 40.28], [-1.26, 2.64, 40.28], [-6.61, 0.51, 40.28], [-5.08, -2.03, 40.3], [-0.66, -0.47, 40.31], [-4.22, 2.58, 40.31], [-3.32, 0.03, 38.74], [-6.62, 3.84, 38.74], [-6.23, -1.63, 37.18], [-2.07, 6.9, 37.18], [-3.3, 3.38, 37.18], [-3.2, -2.68, 37.15], [-1.02, 1.48, 37.15], [-5.71, 1.29, 37.15], [-6.62, 3.84, 35.6], [-3.31, 0.03, 35.62], [-3.72, 5.5, 34.17], [-1.26, 2.67, 34.17], [-6.63, 0.5, 34.18], [-5.01, -2.06, 34.01], [-0.66, -0.4, 34.01], [-4.27, 2.54, 34.01], [-3.32, 0.02, 32.45], [-6.62, 3.83, 32.38]], "relaxed_positions_A": [[-3.29, -1.91, 7.13], [-4.95, -0.96, 8.8], [-3.3, -1.91, 10.46], [-4.95, -0.95, 13.77], [-3.3, -1.9, 15.44], [-4.95, -0.95, 17.11], [-3.3, -1.9, 20.32], [-4.95, -0.95, 21.98], [-3.3, -1.9, 23.65], [-4.98, -0.93, 26.89], [-3.32, -1.9, 28.54], [-4.96, -0.92, 30.22], [-4.94, 0.95, 7.13], [-6.59, 1.9, 8.8], [-4.95, 0.95, 10.46], [-6.6, 1.9, 13.77], [-4.95, 0.95, 15.44], [-6.6, 1.9, 17.11], [-4.95, 0.95, 20.32], [-6.6, 1.9, 21.98], [-4.95, 0.95, 23.65], [-6.63, 1.93, 26.9], [-4.97, 0.99, 28.54], [-6.6, 1.87, 30.26], [-1.64, 0.95, 7.13], [-3.3, 1.9, 8.8], [-1.65, 0.95, 10.46], [-3.3, 1.9, 13.77], [-1.65, 0.95, 15.44], [-3.3, 1.9, 17.11], [-1.65, 0.95, 20.32], [-3.3, 1.9, 21.98], [-1.65, 0.95, 23.65], [-3.3, 1.94, 26.88], [-1.66, 0.97, 28.54], [-3.3, 1.92, 30.23], [-3.29, 3.8, 7.13], [-4.95, 4.76, 8.8], [-3.3, 3.8, 10.46], [-4.95, 4.76, 13.77], [-3.3, 3.81, 15.44], [-4.95, 4.76, 17.11], [-3.3, 3.81, 20.32], [-4.95, 4.76, 21.98], [-3.3, 3.81, 23.65], [-4.96, 4.76, 26.9], [-3.29, 3.84, 28.58], [-4.92, 4.81, 30.27], [-6.59, 3.8, 7.13], [-6.59, -3.82, 8.8], [-6.59, 3.8, 10.46], [-6.6, -3.81, 13.77], [-6.6, 3.81, 15.44], [-6.6, -3.81, 17.11], [-6.6, 3.81, 20.32], [-6.6, -3.81, 21.98], [-6.6, 3.81, 23.65], [-6.6, -3.78, 26.91], [-6.61, 3.82, 28.58], [-6.66, -3.77, 30.26], [-6.59, -1.91, 7.13], [-1.65, 4.76, 8.8], [-6.59, -1.91, 10.46], [-1.65, 4.76, 13.77], [-6.6, -1.9, 15.44], [-1.65, 4.76, 17.11], [-6.6, -1.9, 20.32], [-1.65, 4.76, 21.98], [-6.6, -1.9, 23.65], [-1.66, 4.78, 26.88], [-6.64, -1.86, 28.58], [-1.67, 4.78, 30.31], [-1.64, 6.66, 7.13], [-1.65, -0.96, 8.8], [-1.65, 6.66, 10.46], [-1.65, -0.95, 13.77], [-1.65, 6.67, 15.44], [-1.65, -0.95, 17.11], [-1.65, 6.67, 20.32], [-1.65, -0.95, 21.98], [-1.65, 6.67, 23.65], [-1.66, -0.95, 26.88], [-1.67, 6.66, 28.58], [-1.68, -0.94, 30.23], [-6.03, -1.7, 43.32], [-2.11, 7.12, 43.31], [-3.46, 3.23, 43.32], [-4.72, 5.84, 43.25], [-1.06, 1.62, 43.25], [-5.82, 1.19, 43.25], [-6.62, 3.84, 42.09], [-3.31, 0.02, 42.09], [-3.73, 5.5, 40.34], [-1.26, 2.64, 40.34], [-6.61, 0.5, 40.34], [-5.08, -2.04, 40.36], [-0.66, -0.48, 40.36], [-4.22, 2.57, 40.36], [-3.32, 0.02, 38.8], [-6.62, 3.83, 38.8], [-6.22, -1.64, 37.23], [-2.07, 6.91, 37.25], [-3.3, 3.37, 37.25], [-3.19, -2.69, 37.21], [-1.03, 1.46, 37.2], [-5.71, 1.29, 37.2], [-6.61, 3.82, 35.61], [-3.31, 0.02, 35.64], [-3.77, 5.5, 34.25], [-1.24, 2.6, 34.23], [-6.59, 0.53, 34.23], [-5.06, -2.04, 34.0], [-0.66, -0.44, 34.01], [-4.25, 2.55, 34.01], [-3.32, 0.02, 32.49], [-6.63, 3.82, 32.42]], "largest_force_eV_per_A": 0.031}, "run_times": ["structure search with the learned potential PET-MAD and D3 (116 atoms): 228 s on 16 vCPUs (AMD EPYC).", "r²SCAN+rVV10 potentials and edges of a bulk crystal in our DFT code (6 atoms): 6 s on 16 vCPUs (AMD EPYC).", "HSE06 band edges of a bulk crystal in our DFT code (6 atoms): 15 s on 16 vCPUs (AMD EPYC).", "r²SCAN+rVV10 relaxation of a slab in our DFT code, 7 runs (32 to 116 atoms): 45 to 609 s each on 16 vCPUs (Intel Xeon).", "r²SCAN+rVV10 single point of a slab in our DFT code, 7 runs (32 to 116 atoms): 27 to 454 s each on 16 vCPUs (AMD EPYC, Intel Xeon)."]}